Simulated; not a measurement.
{"series": "Adsorption of the hydrides of C, N, O and F on hydroxylated α-Al₂O₃(0001), with 5.1 terminal OH and 5.1 bridging OH per nm²", "what_changes": "the element", "about": "These values are gathered from the members' own records, and the series may have further members that aren't given here. A pair of members is compared in the methods that have both. The methods disagree on it if two put it in opposite orders, each by more than any stated margin, and it's otherwise too close to tell if one is within that margin. Signs are counted likewise. A percentage is null where the mean size is within the margin. Agreement between methods doesn't show that they're right.", "quantities": [{"quantity": "adsorption energy, in eV", "methods_and_checks": ["Plane-wave PAW DFT, with one adsorbate in a periodic slab's cell. A learned potential proposed the poses, r²SCAN+rVV10 relaxed the best, and the other functionals took its lowest structure, which they relaxed again on metals and left as it was elsewhere, so another form may be lower in them. Each value is for the lowest structure found in which the adsorbate stays whole, counted from the clean slab and the free adsorbate, and is negative for binding. A member that reacted in every start, or in effect in its lowest structure, is missing. Reactions weren't searched for and no barrier was calculated, so a member with no remark on a lower product may be only metastable too. Members can also differ in their cell, as each one's coverage shows, and unlike surfaces in their slab's thickness and in how fully they're ended."], "members": [{"member": "CH4", "note": "0.7 per nm²; no bond to the surface; its class is unchecked against measurements", "r²SCAN+rVV10": -0.16, "rev-vdW-DF2": -0.14, "RPBE-D3": -0.18, "HSE06-D3": -0.18, "ωB97M-V": -0.16}, {"member": "NH3", "note": "0.7 per nm²; N bonded to the surface's Al at 2.07 Å, hydrogen-bonded, with 1 O–H bond of the slab opened; the search also met a lower product of a reaction, at -1.87 eV in r²SCAN+rVV10; its class is unchecked against measurements", "r²SCAN+rVV10": -1.18, "rev-vdW-DF2": -1.08, "RPBE-D3": -1.03, "HSE06-D3": -1.09, "ωB97M-V": -1.11}, {"member": "H2O", "note": "0.7 per nm²; hydrogen-bonded; its class is unchecked against measurements", "r²SCAN+rVV10": -1.04, "rev-vdW-DF2": -0.95, "RPBE-D3": -0.85, "HSE06-D3": -0.97, "ωB97M-V": -0.93}, {"member": "HF", "note": "0.7 per nm²; hydrogen-bonded; the search also met a lower product of a reaction, at -1.48 eV in r²SCAN+rVV10; its class is unchecked against measurements", "r²SCAN+rVV10": -0.92, "rev-vdW-DF2": -0.84, "RPBE-D3": -0.73, "HSE06-D3": -0.83, "ωB97M-V": -0.8}], "agreement": {"margin": 0.05, "all methods": {"on_each_member's_sign": {"agree": 4, "disagree": 0}, "on_each_pair's_order": {"agree": 6, "disagree": 0}}, "rev-vdW-DF2 against r²SCAN+rVV10": {"on_each_member's_sign": {"agree": 4, "disagree": 0}, "on_each_pair's_order": {"agree": 6, "disagree": 0}, "mean_difference": 0.0725, "mean_absolute_difference_as_percent_of_the_mean_size": 8.8, "mean_absolute_difference_in_changes_between_members_as_percent_of_their_mean_size": 7.9}, "RPBE-D3 against r²SCAN+rVV10": {"on_each_member's_sign": {"agree": 4, "disagree": 0}, "on_each_pair's_order": {"agree": 6, "disagree": 0}, "mean_difference": 0.128, "mean_absolute_difference_as_percent_of_the_mean_size": 16.7, "mean_absolute_difference_in_changes_between_members_as_percent_of_their_mean_size": 21.1}, "HSE06-D3 against r²SCAN+rVV10": {"on_each_member's_sign": {"agree": 4, "disagree": 0}, "on_each_pair's_order": {"agree": 6, "disagree": 0}, "mean_difference": 0.0575, "mean_absolute_difference_as_percent_of_the_mean_size": 8.2, "mean_absolute_difference_in_changes_between_members_as_percent_of_their_mean_size": 11.0}, "ωB97M-V against r²SCAN+rVV10": {"on_each_member's_sign": {"agree": 4, "disagree": 0}, "on_each_pair's_order": {"agree": 6, "disagree": 0}, "mean_difference": 0.075, "mean_absolute_difference_as_percent_of_the_mean_size": 9.1, "mean_absolute_difference_in_changes_between_members_as_percent_of_their_mean_size": 12.6}}}]}